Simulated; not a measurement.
{"material": "I4/mmm Ba₂ZrS₄(001) on I4/mmm CaO₂(001)", "family": "junctions of semiconductors and insulators", "design": {"substrate": "CaO2", "film": "Ba2ZrS4", "fit": 1}, "method": "One abrupt interface between two stoichiometric slabs in vacuum, at 0 K, with the film strained to the substrate. Indices are on the axes of each space group's standard setting. Each crystal was relaxed beforehand in r²SCAN+rVV10 in VASP. The learned potential PET-MAD ranked its faces and endings, and with D3 chose the arrangement, and but for magnetic metals and some other magnets set the film's thinning and inner displacements and each slab's far face, which DFT holds as they are. r²SCAN+rVV10 in our DFT code (PAW, 480 eV, dipole correction) relaxed up to 6 Å on each side of the interface, and the same atoms of each slab alone, for up to three pairs of endings. The values are those of the pair with the highest work of separation less the cost of its two cuts, which is the potential's less what the bare slabs gain in DFT. Band edges are those of the unstrained bulk crystals in HSE06, plus any spin–orbit shift from r²SCAN in VASP, lined up by the atoms' potentials in each slab's middle, and followed to the interface along any field there.", "check_against_measurements": {"summary": "The valence offsets were compared with published measurements on 103 pairs, whatever face was measured, and the conduction offsets on 40, many of them derived from measured gaps. They were 0.91 and 0.93 eV off (root mean square). Half of the valence offsets were within 0.38 eV, but 19 missed by over 1 eV, and the worst by 3.9 eV. Sorted afterwards, those with a face that is said to be made neutral by a partly filled plane, or with a warning of a field, did no better than predicting no change, and those with a gap of over 6 eV were about 1.2 eV off. The work and the dipole are unchecked. About a fifth of the library was added after this comparison: most of its magnets, ordered alloys and semimetals, every crystal of over 24 atoms, and those with Pr, Nd or a noble gas.", "properties": {"valence offset": {"bar": "missed, with a mean error in a change of 0.92 eV, against a bar of 0.35 and 1.76 for predicting no change", "least_change_taken_as_resolved": "0.95 eV"}, "conduction offset": {"bar": "missed, with a mean error in a change of 0.70 eV, against a bar of 0.35 and 1.42 for predicting no change", "least_change_taken_as_resolved": "0.95 eV"}}}, "known_limit": "Our DFT code often warns that a k-mesh, which is shifted off Γ, lacks the crystal's symmetry. For 107 bulk crystals with that warning, the HSE06 gaps were within 0.1 eV of VASP's. Its effect on the slabs is untested.", "warnings": ["Nothing tests how far the two crystals would react in time, or whether this interface could be grown. Other faces, endings or oxygen contents can give very different values."], "substrate": {"formula": "CaO2", "space_group": "I4/mmm", "lattice_lengths_A": [3.273, 3.273, 6.634], "face": "(001)", "cells_in_the_ending": 1, "outer_planes_before_relaxing": "O, Ca at 0.8 Å, O at 1.5 Å", "on_the_relaxed_bare_face": "each element's outermost atom lies at a depth of 0.0 Å for O and 0.8 Å for Ca", "hse06_gap_eV": 5.11, "r2scan_rvv10_gap_without_spin_orbit_coupling_eV": 3.51, "spin_orbit_coupling_included": false, "bare_ionisation_energy_eV": 6.45, "bare_electron_affinity_eV": 1.34}, "film": {"formula": "Ba2ZrS4", "space_group": "I4/mmm", "lattice_lengths_A": [4.958, 4.958, 15.764], "face": "(001)", "cells_in_the_ending": 1, "outer_planes_before_relaxing": "S, Ba at 0.3 Å, ZrS₂ at 2.6 Å", "on_the_relaxed_bare_face": "each element's outermost atom lies at a depth of 0.0 Å for S, 0.5 Å for Ba and 2.5 Å for Zr", "note": "The lattice lengths are the unstrained crystal's, and the bare levels the strained film's.", "hse06_gap_eV": 1.36, "r2scan_rvv10_gap_without_spin_orbit_coupling_eV": 0.9, "spin_orbit_coupling_included": true, "bare_ionisation_energy_eV": 5.02, "bare_electron_affinity_eV": 3.66}, "fit": "2 cells of Ba₂ZrS₄(001) on 5 of CaO₂(001), with [110] along [120], in 53.6 Å² and 132 atoms; the film is strained by +4.4% and +4.4% in the plane and −2.0% along its normal", "values": {"valence_offset_eV": 1.19, "conduction_offset_eV": -2.55, "work_of_separation_J_per_m2": 0.55, "shortest_distance_across_A": 2.66, "interface_dipole_eV": -0.23, "alignment": "straddling (type I), with the lower conduction edge in Ba₂ZrS₄ and the higher valence edge in Ba₂ZrS₄"}, "standard_errors": {}, "definitions": {"valence_offset_eV": "The film's valence edge less the substrate's.", "conduction_offset_eV": "The film's conduction edge less the substrate's.", "work_of_separation_J_per_m2": "The energy to part the interface into two relaxed slabs, with the film still strained.", "shortest_distance_across_A": "The shortest distance between an atom of the substrate and one of the film.", "interface_dipole_eV": "How far joining raises the film's levels against the substrate's, from where a common vacuum level puts them."}, "search": ["the learned potential PET-MAD, with D3's dispersion, relaxed 32 placings, and has a work of separation of 0.57 J/m² for this one", "CaO₂ ends, before relaxing and in one cell of its face, in O, Ca at 0.8 Å, O at 1.5 Å", "Ba₂ZrS₄ ends, before relaxing and in one cell of its face, in S, Ba at 0.3 Å, ZrS₂ at 2.6 Å"], "other_endings": [], "bonding": "shortest distance across 2.66 Å (Ba–O, the film's atom first); contacts within 1.17 times their covalent radii and 0.7 Å of both atoms' shortest: Ba–O 3.7 per nm² at 2.66–2.70 Å, S–Ca 3.7 per nm² at 2.82–2.88 Å", "structure": {"cell_A": [[3.273, 6.546, 0.0], [-6.546, 3.273, 0.0], [0.0, 0.0, 56.0]], "symbols": "O Ca O O Ca O O Ca O O Ca O O Ca O O Ca O O Ca O O Ca O O Ca O O Ca O O Ca O O Ca O O Ca O O Ca O O Ca O O Ca O O Ca O O Ca O O Ca O O Ca O O Ca O O Ca O O Ca O O Ca O O Ca O O Ca O O Ca O O Ca O O Ca O O Ca O S Ba Zr S S Ba S S Ba Zr S S Ba S S Ba Zr S S Ba S S Ba Zr S S Ba S S Ba Zr S S Ba S S Ba Zr S S Ba S", "substrate_atoms": 90, "positions_from_the_learned_potential_A": [[-3.28, 3.26, 7.46], [-1.64, 4.9, 8.29], [-3.27, 3.27, 8.97], [-1.65, 4.91, 10.83], [-3.28, 3.27, 11.59], [-1.64, 4.91, 12.32], [-3.27, 3.27, 14.14], [-1.64, 4.91, 14.89], [-3.27, 3.27, 15.64], [-1.64, 4.91, 17.45], [-3.27, 3.27, 18.2], [-1.64, 4.91, 18.96], [-3.27, 3.27, 20.77], [-1.63, 4.9, 21.49], [-3.28, 3.28, 22.26], [-1.68, 4.94, 24.2], [-3.24, 3.26, 24.62], [-1.61, 4.91, 25.71], [-3.28, 6.54, 7.46], [-1.64, 8.18, 8.29], [-3.27, 6.54, 8.97], [-1.65, 8.19, 10.83], [-3.28, 6.55, 11.59], [-1.64, 8.18, 12.32], [-3.27, 6.55, 14.14], [-1.64, 8.18, 14.89], [-3.27, 6.55, 15.64], [-1.64, 8.18, 17.45], [-3.27, 6.55, 18.2], [-1.64, 8.18, 18.96], [-3.27, 6.55, 20.77], [-1.65, 8.16, 21.49], [-3.27, 6.51, 22.28], [-1.65, 8.24, 24.03], [-3.24, 6.58, 25.19], [-1.59, 8.23, 25.55], [-3.28, 9.81, 7.46], [-4.91, 4.9, 8.29], [-3.27, 9.81, 8.97], [-4.92, 4.91, 10.83], [3.26, 6.55, 11.59], [-4.91, 4.91, 12.32], [0.0, 0.0, 14.14], [-4.91, 4.91, 14.89], [0.0, 0.0, 15.64], [-4.91, 4.91, 17.45], [0.0, 0.0, 18.2], [-4.91, 4.91, 18.96], [0.0, 0.0, 20.77], [-4.91, 4.92, 21.45], [-3.26, 9.8, 22.27], [-4.9, 4.95, 24.35], [3.26, 6.54, 24.74], [-4.82, 4.82, 25.84], [-0.0, 3.26, 7.46], [1.63, 4.9, 8.29], [-0.0, 3.27, 8.97], [1.62, 4.91, 10.83], [-0.01, 3.27, 11.59], [1.64, 4.91, 12.32], [0.0, 3.27, 14.14], [1.64, 4.91, 14.89], [0.0, 3.27, 15.64], [1.64, 4.91, 17.45], [0.0, 3.27, 18.2], [1.64, 4.91, 18.96], [0.0, 3.27, 20.77], [1.64, 4.88, 21.46], [0.02, 3.26, 22.28], [1.59, 4.88, 24.33], [-0.03, 3.23, 25.19], [1.61, 4.97, 25.83], [-0.0, 6.54, 7.46], [-1.64, 1.63, 8.29], [-0.0, 6.54, 8.97], [-1.65, 1.64, 10.83], [-0.01, 6.55, 11.59], [-1.64, 1.64, 12.32], [0.0, 6.55, 14.14], [-1.64, 1.64, 14.89], [0.0, 6.55, 15.64], [-1.64, 1.64, 17.45], [0.0, 6.55, 18.2], [-1.64, 1.64, 18.96], [0.0, 6.55, 20.77], [-1.62, 1.64, 21.49], [0.04, 6.49, 22.26], [-1.62, 1.61, 24.05], [-0.05, 6.57, 24.62], [-1.68, 1.57, 25.56], [-0.82, 2.45, 48.54], [-4.05, 4.1, 48.05], [-0.78, 2.47, 46.05], [-1.61, 4.92, 46.02], [-3.25, 1.64, 46.01], [-4.07, 4.1, 43.86], [-0.8, 2.46, 43.47], [-4.07, 4.1, 40.82], [-0.8, 2.46, 40.43], [-4.07, 4.1, 38.28], [-3.25, 1.65, 38.28], [-1.62, 4.92, 38.29], [-0.8, 2.46, 36.14], [-4.07, 4.1, 35.75], [-0.8, 2.46, 33.1], [-4.07, 4.1, 32.71], [-0.8, 2.48, 30.54], [-6.52, 3.28, 30.52], [-4.89, 6.55, 30.78], [-4.19, 4.3, 28.44], [-0.48, 2.66, 28.09], [-2.46, 7.36, 48.54], [0.86, 5.74, 48.05], [-2.42, 7.38, 46.05], [-6.52, 3.28, 46.02], [-4.89, 6.55, 46.01], [0.84, 5.74, 43.86], [-2.44, 7.37, 43.47], [0.83, 5.74, 40.82], [-2.43, 7.37, 40.43], [0.84, 5.74, 38.28], [-4.89, 6.56, 38.28], [-6.53, 3.28, 38.29], [-2.44, 7.37, 36.14], [0.84, 5.73, 35.75], [-2.44, 7.37, 33.1], [0.84, 5.74, 32.71], [-2.43, 7.35, 30.54], [-1.62, 4.92, 30.6], [-3.25, 1.64, 30.37], [0.96, 5.53, 28.45], [-2.76, 7.18, 28.09]], "relaxed_positions_A": [[-3.28, 3.26, 7.46], [-1.64, 4.9, 8.29], [-3.27, 3.27, 8.97], [-1.65, 4.91, 10.83], [-3.28, 3.27, 11.59], [-1.64, 4.91, 12.32], [-3.27, 3.27, 14.14], [-1.64, 4.91, 14.89], [-3.27, 3.27, 15.64], [-1.64, 4.91, 17.45], [-3.27, 3.27, 18.2], [-1.64, 4.91, 18.96], [-3.27, 3.27, 20.77], [-1.63, 4.9, 21.59], [-3.29, 3.28, 22.25], [-1.89, 5.18, 24.09], [-3.19, 3.29, 24.62], [-1.55, 4.82, 25.51], [-3.28, 6.54, 7.46], [-1.64, 8.18, 8.29], [-3.27, 6.54, 8.97], [-1.65, 8.19, 10.83], [-3.28, 6.55, 11.59], [-1.64, 8.18, 12.32], [-3.27, 6.55, 14.14], [-1.64, 8.18, 14.89], [-3.27, 6.55, 15.64], [-1.64, 8.18, 17.45], [-3.27, 6.55, 18.2], [-1.64, 8.18, 18.96], [-3.27, 6.55, 20.77], [-1.65, 8.15, 21.57], [-3.3, 6.53, 22.26], [-1.55, 8.33, 23.98], [-3.28, 6.55, 25.35], [-1.61, 8.16, 25.47], [-3.28, 9.81, 7.46], [-4.91, 4.9, 8.29], [-3.27, 9.81, 8.97], [-4.92, 4.91, 10.83], [3.26, 6.55, 11.59], [-4.91, 4.91, 12.32], [0.0, 0.0, 14.14], [-4.91, 4.91, 14.89], [0.0, 0.0, 15.64], [-4.91, 4.91, 17.45], [0.0, 0.0, 18.2], [-4.91, 4.91, 18.96], [0.0, 0.0, 20.77], [-4.9, 4.92, 21.44], [-3.27, 9.81, 22.26], [-4.93, 4.93, 24.45], [3.27, 6.49, 24.71], [-4.76, 4.7, 25.92], [-0.0, 3.26, 7.46], [1.63, 4.9, 8.29], [-0.0, 3.27, 8.97], [1.62, 4.91, 10.83], [-0.01, 3.27, 11.59], [1.64, 4.91, 12.32], [0.0, 3.27, 14.14], [1.64, 4.91, 14.89], [0.0, 3.27, 15.64], [1.64, 4.91, 17.45], [0.0, 3.27, 18.2], [1.64, 4.91, 18.96], [0.0, 3.27, 20.77], [1.65, 4.87, 21.43], [0.04, 3.26, 22.27], [1.57, 4.82, 24.41], [0.02, 3.11, 25.39], [1.57, 4.97, 25.9], [-0.0, 6.54, 7.46], [-1.64, 1.63, 8.29], [-0.0, 6.54, 8.97], [-1.65, 1.64, 10.83], [-0.01, 6.55, 11.59], [-1.64, 1.64, 12.32], [0.0, 6.55, 14.14], [-1.64, 1.64, 14.89], [0.0, 6.55, 15.64], [-1.64, 1.64, 17.45], [0.0, 6.55, 18.2], [-1.64, 1.64, 18.96], [0.0, 6.55, 20.77], [-1.61, 1.64, 21.55], [0.08, 6.48, 22.25], [-1.53, 1.69, 24.05], [-0.06, 6.54, 24.59], [-1.7, 1.49, 25.53], [-0.83, 2.46, 48.58], [-4.06, 4.11, 48.09], [-0.79, 2.48, 46.09], [-1.62, 4.93, 46.06], [-3.26, 1.66, 46.06], [-4.08, 4.11, 43.91], [-0.81, 2.47, 43.52], [-4.08, 4.11, 40.86], [-0.81, 2.48, 40.47], [-4.08, 4.11, 38.33], [-3.26, 1.66, 38.33], [-1.63, 4.93, 38.33], [-0.81, 2.48, 36.19], [-4.08, 4.11, 35.8], [-0.81, 2.48, 33.14], [-4.08, 4.11, 32.75], [-0.82, 2.49, 30.61], [-6.54, 3.29, 30.54], [-4.9, 6.57, 30.78], [-4.17, 4.3, 28.49], [-0.54, 2.71, 28.12], [-2.47, 7.37, 48.58], [0.85, 5.75, 48.09], [-2.43, 7.39, 46.09], [-6.53, 3.29, 46.06], [-4.9, 6.57, 46.06], [0.83, 5.75, 43.91], [-2.45, 7.38, 43.52], [0.82, 5.75, 40.86], [-2.44, 7.39, 40.47], [0.83, 5.75, 38.33], [-4.9, 6.57, 38.33], [-6.54, 3.3, 38.33], [-2.45, 7.38, 36.19], [0.83, 5.74, 35.8], [-2.45, 7.39, 33.14], [0.83, 5.75, 32.75], [-2.44, 7.37, 30.6], [-1.63, 4.93, 30.66], [-3.26, 1.66, 30.45], [0.92, 5.54, 28.46], [-2.71, 7.15, 28.11]], "largest_force_eV_per_A": 0.096}, "notes_on_the_results": {"warnings": ["In the slab of Ba₂ZrS₄, the elements' potentials have shifted from the bulk's by amounts that differ by 0.44 eV, and their mean places its edges."]}, "run_times": ["structure search with the learned potential PET-MAD and D3 (132 atoms): 267 s on 16 vCPUs (AMD EPYC).", "r²SCAN+rVV10 potentials and edges of a bulk crystal in our DFT code, 2 runs (3 to 7 atoms): 4 to 7 s each on 16 vCPUs (AMD EPYC).", "HSE06 band edges of a bulk crystal in our DFT code, 2 runs (3 to 7 atoms): 6 to 10 s each on 16 vCPUs (AMD EPYC).", "r²SCAN+rVV10 relaxation of a slab in our DFT code, 3 runs (42 to 132 atoms): 30 to 537 s each on 16 vCPUs (Intel Xeon).", "r²SCAN+rVV10 single point of a slab in our DFT code, 3 runs (42 to 132 atoms): 40 to 220 s each on 16 vCPUs (Intel Xeon)."]}